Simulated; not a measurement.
{"material": "amorphous Si₅₅Y₃₅Ta₁₀ oxynitride with 10% N", "family": "silicate, aluminate and oxynitride glasses", "design": {"Al": 0, "Mg": 0, "Sr": 0, "La": 0, "Y": 35, "Sc": 0, "Ta": 10, "Ti": 0, "nitrogen": 10}, "nominal_atomic_percent": {"Si": 19.74, "Y": 12.56, "Ta": 3.59, "O": 57.69, "N": 6.41}, "method": "One small cell of this glass, which a learned potential quenched from the melt. r²SCAN in the DFT code relaxed the atoms without spin, in a cell whose volume the potential had set, and HSE06 was run on the result. A gap lies between a cell's highest filled and lowest empty levels at Γ, so tail and defect states count. The formation energy is from the elements' crystals and O₂ and N₂ molecules, with no correction. The quench is many orders of magnitude faster than any real melt's, and the glass has no hydrogen or pores, so a deposited film may be denser or lighter. This composition may crystallise, unmix or lose nitrogen when it is really melted.", "check_against_measurements": "None of these values has been checked against measurements.", "atoms_in_the_cell": {"N": 5, "O": 47, "Si": 16, "Ta": 3, "Y": 10}, "shows_crystalline_order": false, "formation_energy_ev_per_atom": -3.015, "r2scan_gap_ev": 3.727, "hse06_gap_ev": 4.733, "relaxation": {"converged": true, "steps": 11, "energy_change_ev": -0.166, "largest_force_left_ev_per_angstrom": 0.03}, "structure_from_the_learned_potential": {"cubic_cell_side_angstrom": 10.36, "positions_angstrom": {"N": [[1.514, 4.639, 9.336], [3.529, 6.632, 9.569], [3.551, 5.446, 3.791], [2.516, 2.679, 3.388], [2.228, 9.744, 9.632]], "O": [[0.938, 7.308, 9.943], [2.382, 7.352, 7.157], [0.49, 9.044, 7.755], [6.696, 4.844, 1.056], [9.008, 3.445, 6.646], [6.204, 7.025, 10.045], [4.785, 9.039, 10.306], [8.48, 6.631, 1.024], [7.057, 5.668, 5.289], [2.462, 10.233, 3.639], [2.271, 5.578, 1.332], [0.286, 9.572, 2.843], [6.541, 2.155, 1.101], [1.075, 1.849, 1.143], [8.737, 7.026, 3.733], [2.116, 7.635, 2.926], [3.431, 2.228, 7.047], [4.767, 3.252, 4.864], [7.096, 3.648, 3.263], [9.557, 1.765, 2.675], [5.549, 10.249, 6.349], [6.05, 2.618, 7.511], [7.752, 8.276, 5.927], [7.877, 0.906, 5.455], [3.851, 3.123, 9.233], [4.708, 0.637, 8.818], [0.763, 2.409, 8.032], [5.468, 8.236, 4.454], [3.845, 0.945, 0.89], [1.111, 4.471, 6.421], [9.894, 4.267, 4.258], [2.74, 9.923, 6.502], [4.387, 7.085, 1.723], [5.476, 0.658, 3.854], [8.046, 5.292, 9.11], [7.439, 9.603, 3.035], [9.436, 6.092, 6.166], [0.621, 1.319, 5.092], [1.017, 8.48, 5.181], [9.577, 3.814, 0.924], [9.133, 1.564, 10.191], [4.635, 3.633, 2.185], [9.879, 9.375, 10.172], [5.025, 7.38, 7.399], [8.202, 10.358, 8.266], [7.49, 9.777, 0.37], [3.645, 5.137, 7.222]], "Si": [[9.956, 4.562, 5.819], [3.659, 6.632, 7.871], [1.978, 6.062, 10.114], [1.71, 8.742, 6.654], [9.842, 2.235, 1.172], [6.26, 3.498, 1.887], [1.495, 8.899, 3.683], [8.637, 0.033, 9.805], [7.388, 5.941, 0.037], [0.902, 8.876, 9.392], [3.669, 10.307, 9.984], [8.248, 6.826, 5.291], [4.671, 2.181, 8.162], [3.793, 3.775, 3.687], [4.694, 7.395, 0.175], [3.101, 6.413, 2.521]], "Ta": [[6.659, 9.71, 4.812], [1.107, 1.383, 3.318], [2.214, 3.683, 7.764]], "Y": [[9.684, 1.057, 6.751], [5.015, 6.348, 5.306], [6.182, 9.235, 8.077], [9.629, 3.9, 8.992], [6.928, 2.955, 5.485], [8.907, 8.558, 1.965], [3.767, 0.946, 5.226], [2.893, 2.995, 0.847], [8.737, 5.026, 2.672], [5.886, 0.251, 1.732]]}}, "structure_relaxed_by_dft": {"cubic_cell_side_angstrom": 10.36, "positions_angstrom": {"N": [[1.48, 4.655, 9.331], [3.507, 6.646, 9.577], [3.568, 5.447, 3.776], [2.52, 2.671, 3.358], [2.239, 9.719, 9.662]], "O": [[0.899, 7.309, 9.926], [2.342, 7.35, 7.204], [0.487, 9.076, 7.747], [6.707, 4.835, 1.087], [9.023, 3.403, 6.648], [6.188, 7.016, 10.069], [4.812, 9.054, 10.296], [8.462, 6.643, 1.038], [7.101, 5.707, 5.135], [2.497, 10.228, 3.662], [2.242, 5.599, 1.33], [0.304, 9.598, 2.874], [6.552, 2.151, 1.063], [1.072, 1.88, 1.139], [8.868, 7.064, 3.743], [2.11, 7.64, 2.947], [3.416, 2.261, 7.024], [4.778, 3.28, 4.865], [7.1, 3.572, 3.256], [9.553, 1.696, 2.667], [5.578, 10.257, 6.353], [6.027, 2.595, 7.479], [7.772, 8.277, 5.889], [7.931, 0.857, 5.44], [3.832, 3.12, 9.225], [4.684, 0.643, 8.802], [0.774, 2.424, 8.043], [5.411, 8.227, 4.542], [3.864, 0.95, 0.892], [1.118, 4.448, 6.388], [9.861, 4.245, 4.26], [2.759, 9.904, 6.512], [4.355, 7.125, 1.723], [5.528, 0.68, 3.875], [8.015, 5.301, 9.123], [7.374, 9.483, 3.022], [9.428, 6.057, 6.185], [0.653, 1.336, 5.054], [1.025, 8.49, 5.2], [9.55, 3.818, 0.957], [9.145, 1.605, 10.181], [4.643, 3.602, 2.173], [9.903, 9.427, 10.175], [4.995, 7.427, 7.411], [8.213, 0.039, 8.261], [7.516, 9.822, 0.382], [3.651, 5.164, 7.219]], "Si": [[9.952, 4.534, 5.815], [3.646, 6.65, 7.875], [1.959, 6.076, 10.107], [1.717, 8.743, 6.667], [9.841, 2.246, 1.192], [6.263, 3.472, 1.88], [1.505, 8.909, 3.711], [8.655, 0.072, 9.799], [7.376, 5.938, 0.059], [0.897, 8.885, 9.378], [3.674, 10.31, 9.991], [8.302, 6.841, 5.274], [4.649, 2.193, 8.142], [3.805, 3.775, 3.677], [4.677, 7.407, 0.172], [3.085, 6.419, 2.525]], "Ta": [[6.633, 9.656, 4.796], [1.118, 1.347, 3.292], [2.181, 3.672, 7.758]], "Y": [[9.677, 1.038, 6.706], [5.035, 6.281, 5.352], [6.154, 9.273, 8.085], [9.599, 3.906, 9.028], [6.941, 2.855, 5.448], [8.932, 8.566, 1.97], [3.783, 0.921, 5.249], [2.884, 3.003, 0.846], [8.674, 5.047, 2.724], [5.897, 0.266, 1.739]]}}, "run_times": ["a learned potential's quench at 7 K/ps in LAMMPS, 4 melts to a run, 4 runs (398 to 401 atoms): 3,044 to 3,088 s each on 4 vCPUs (Intel Xeon).", "a learned potential's quench of 6 small cells in LAMMPS (81 atoms): 269 s on 4 vCPUs (AMD EPYC).", "r²SCAN relaxation, 6 runs (78 to 81 atoms): 27 to 185 s each on 16 vCPUs (AMD EPYC, Intel Xeon).", "r²SCAN single point, 6 runs (78 to 81 atoms): 11 to 15 s each on 16 vCPUs (Intel Xeon).", "HSE06 single point, 6 runs (78 to 81 atoms): 28 to 38 s each on 16 vCPUs (Intel Xeon)."]}